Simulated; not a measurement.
{"formula": "Cs2EuBr2Cl2", "space_group": "I4/mmm", "property": "magnetic ground state among collinear orders", "method": {"name": "r²SCAN+rVV10", "program": "dft", "known_error": "On compounds whose moments are Eu's in our tests, it told rightly whether a magnet has a net moment or is an antiferromagnet in 40 of 65, gave a net moment to 25 of the 51 antiferromagnets, and gave moments to all 6 that have no magnetic order. Its competing phases and elements may have used any of our builds. Put on one zero, their energies agreed within 0.13 meV per atom in nine of ten, but about one magnetic run in fifty ended in another state."}, "notes": ["The moments are spins alone, and a site's is that within a sphere whose radius is about 0.4 of its atom's shortest bond.", "r²SCAN can make the volume of a compound of divalent Eu 5% too small.", "r²SCAN puts europium's filled 4f states too high, so the real gap may be much wider than r²SCAN's."], "caution": "Some of these results are doubtful; see the notes after them.", "values": {"magnetic_order": "ferromagnetic", "kind_of_order_is_decided_in_this_method": false, "net_moment_μB_per_formula_unit": 7.0, "magnetisation_T": 0.29, "site_moments_μB": {"Eu": 6.83}, "list_of_orders": [{"order": "parallel spins", "energy_meV_per_magnetic_atom": 0}, {"order": "spins opposed in none of the Eu–Eu pairs at 5.54 Å and all at 9.82 Å", "energy_meV_per_magnetic_atom": 0.0}, {"order": "spins opposed in half of the Eu–Eu pairs at 5.54 Å and half at 9.82 Å", "energy_meV_per_magnetic_atom": 1.5}, {"order": "spins opposed in half of the Eu–Eu pairs at 5.54 Å and 1/4 at 9.82 Å", "energy_meV_per_magnetic_atom": 1.6}, {"order": "spins opposed in all of the Eu–Eu pairs at 5.54 Å and half at 9.82 Å", "energy_meV_per_magnetic_atom": 2.8}]}, "structure": {"cell": {"a": 5.543, "c": 18.004}, "sites": [["Cs", "4e", 0, 0, 0.3622], ["Eu", "2a", 0, 0, 0], ["Br", "4e", 0, 0, 0.1656], ["Cl", "4c", 0, 0.5, 0]], "relaxed_in": "r²SCAN+rVV10", "starting_structure": "a guess, made by putting other elements into another crystal's structure, and relaxing or resizing it with learned potentials"}, "ground_state": {"method": "r²SCAN+rVV10", "program": "dft", "energy_above_hull_meV_per_atom": 22}, "notes_on_the_results": {"notes": ["By their coarse meshes of k-points, the list's energies can be several meV off.", "The magnetic order is undecided, since the lowest states are too close to rank with confidence. One of them has opposed spins and no net moment, and the values are for another. The pairs that Cl bridges at over 140° are Eu–Cl–Eu at 5.54 Å (180°).", "This is the lowest state found from five collinear starts. The list's distances and energies, per Eu, are from rougher runs with fewer k-points, on the structure relaxed from parallel spins. With the full k-points, and relaxed only where that promised a gain, the best other state lies within 0.1 meV per Eu of it. In the rougher runs, an opposed order at +2.8 meV per Eu has a gap in r²SCAN+rVV10 that is 0.09 eV wider than parallel spins'."]}}